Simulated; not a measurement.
{"formula": "Sc2SbSe", "space_group": "Pnma", "property": "Bader charges", "method": {"name": "r²SCAN, with Bader's analysis of the density", "program": "our DFT code", "known_error": "In our tests on over 100 crystals, our DFT code's and VASP's mean charges of an element differed by 0.01 e in the median, and by about 0.3 e at most, in perchlorates, where our DFT code's match a calculation with all the electrons."}, "notes": ["Sites are numbered by element in the order of the structure's list, and are given only where an element's atoms differ by 0.05 e or more.", "A Bader charge is not an oxidation state: in a salt it's usually smaller, and in an alloy it also counts how the atoms share the space.", "Our own script averages the atoms' charges, and gives any maximum of the density on a bond between two like atoms of a non-metal or metalloid to those atoms.", "Electrons between the atoms, as in an electride, count as an atom's unless the density has a maximum there.", "The values leave out spin–orbit coupling."], "caution": "The crystal's structure or ground state is in some doubt; see the notes after the results.", "values": {"mean_charges_e": {"Sc": 1.59, "Sb": -1.77, "Se": -1.4}, "charges_of_unlike_sites_e": {"Sc1": 1.56, "Sc2": 1.61}, "mean_basin_volumes_Å3": {"Sc": 12.0, "Sb": 39.7, "Se": 29.9}}, "structure": {"cell": {"a": 6.841, "b": 4.03, "c": 13.578}, "sites": [["Sc", "4c", 0.1589, 0.25, 0.2434], ["Sc", "4c", 0.2594, 0.25, 0.5012], ["Sb", "4c", 0.0929, 0.25, 0.8557], ["Se", "4c", 0.4167, 0.25, 0.101]], "relaxed_in": "r²SCAN", "starting_structure": "a guess, made by putting other elements into another crystal's structure, and relaxing or resizing it with learned potentials"}, "ground_state": {"method": "r²SCAN", "program": "our DFT code", "energy_above_hull_meV_per_atom": 0, "magnetic_order": "none"}, "notes_on_the_results": {"notes": ["The remaining notes are on the crystal's structure and ground state.", "Learned potentials relaxed some other structures of this formula and put them higher, and DFT didn't calculate them, so one may still be lower."]}, "run_times": {"this_property": ["Our DFT code, r²SCAN single point with Bader charges (16 atoms, 240 k-points): 15 s on 16 vCPUs (AMD EPYC)."]}}